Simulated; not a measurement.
{"material": "amorphous Si₈₇La₁₃ oxide", "family": "silicate, aluminate and oxynitride glasses", "design": {"Al": 0, "Mg": 0, "Sr": 0, "La": 13, "Y": 0, "Sc": 0, "Ta": 0, "Ti": 0, "nitrogen": 0}, "nominal_atomic_percent": {"Si": 29.64, "La": 4.43, "O": 65.93}, "method": "One small cell of this glass, which a learned potential quenched from the melt. r²SCAN in the DFT code relaxed the atoms without spin, in a cell whose volume the potential had set, and HSE06 was run on the result. A gap lies between a cell's highest filled and lowest empty levels at Γ, so tail and defect states count. The formation energy is from the elements' crystals and O₂ and N₂ molecules, with no correction. The quench is many orders of magnitude faster than any real melt's, and the glass has no hydrogen or pores, so a deposited film may be denser or lighter. This composition may crystallise or unmix when it is really melted.", "check_against_measurements": "None of these values has been checked against measurements.", "atoms_in_the_cell": {"La": 4, "O": 54, "Si": 24}, "shows_crystalline_order": false, "formation_energy_ev_per_atom": -3.039, "r2scan_gap_ev": 5.142, "hse06_gap_ev": 6.301, "relaxation": {"converged": true, "steps": 7, "energy_change_ev": -0.085, "largest_force_left_ev_per_angstrom": 0.059}, "structure_from_the_learned_potential": {"cubic_cell_side_angstrom": 10.777, "positions_angstrom": {"La": [[9.246, 8.426, 8.296], [5.258, 7.722, 8.956], [6.741, 0.903, 3.434], [2.618, 1.203, 3.168]], "O": [[5.727, 2.239, 8.428], [7.379, 3.757, 9.81], [1.333, 0.382, 4.773], [9.827, 8.555, 3.456], [5.737, 7.055, 5.464], [5.518, 8.811, 0.765], [3.235, 6.813, 4.879], [3.319, 9.957, 9.305], [7.585, 1.893, 1.642], [10.393, 9.407, 9.974], [4.184, 5.732, 7.278], [7.143, 7.38, 7.615], [10.245, 9.649, 5.994], [10.211, 6.562, 7.663], [0.34, 5.542, 9.866], [1.668, 3.195, 3.468], [8.31, 10.513, 4.473], [0.509, 4.677, 1.552], [10.315, 3.863, 7.855], [5.555, 2.281, 5.866], [0.558, 9.808, 1.718], [6.942, 3.505, 4.174], [7.698, 10.145, 1.226], [7.519, 8.355, 10.028], [7.728, 5.455, 5.828], [10.543, 1.456, 6.694], [2.675, 3.279, 1.151], [8.565, 5.372, 3.35], [7.605, 7.524, 1.881], [0.181, 7.28, 1.224], [1.467, 7.872, 3.386], [4.921, 10.244, 3.071], [8.296, 8.035, 5.457], [9.056, 5.673, 0.719], [1.718, 5.163, 7.631], [7.595, 1.077, 9.849], [4.65, 2.393, 3.511], [9.767, 0.835, 0.568], [5.156, 3.446, 0.351], [3.366, 10.291, 1.104], [3.899, 8.652, 7.255], [4.073, 0.556, 7.168], [3.254, 4.257, 9.509], [9.282, 3.453, 5.383], [4.685, 4.699, 4.952], [6.742, 5.03, 1.446], [8.232, 2.375, 7.626], [3.509, 3.144, 7.216], [3.826, 7.897, 2.431], [3.632, 1.634, 10.163], [1.386, 0.556, 10.601], [2.699, 5.575, 2.6], [1.634, 10.336, 7.273], [5.647, 5.794, 9.94]], "Si": [[6.267, 4.557, 10.734], [4.429, 9.283, 1.898], [9.616, 2.793, 6.864], [8.201, 4.446, 4.656], [7.99, 5.914, 1.904], [2.812, 7.007, 3.333], [9.18, 9.223, 4.777], [7.267, 2.395, 8.933], [0.278, 8.367, 2.429], [3.202, 10.029, 7.635], [7.241, 6.978, 6.074], [10.645, 5.795, 0.606], [4.434, 6.12, 5.676], [2.939, 0.224, 10.458], [3.665, 3.185, 10.654], [4.699, 2.024, 7.221], [1.87, 4.211, 2.266], [5.362, 3.312, 4.602], [0.087, 10.47, 0.276], [8.157, 0.849, 0.593], [0.212, 5.297, 8.242], [0.572, 0.129, 6.15], [3.167, 4.568, 7.921], [7.176, 8.658, 0.778]]}}, "structure_relaxed_by_dft": {"cubic_cell_side_angstrom": 10.777, "positions_angstrom": {"La": [[9.252, 8.448, 8.279], [5.287, 7.721, 8.978], [6.765, 0.92, 3.409], [2.643, 1.228, 3.174]], "O": [[5.731, 2.186, 8.41], [7.367, 3.712, 9.806], [1.364, 0.368, 4.769], [9.825, 8.53, 3.456], [5.727, 7.063, 5.489], [5.539, 8.833, 0.776], [3.23, 6.839, 4.885], [3.336, 9.977, 9.278], [7.578, 1.898, 1.593], [10.368, 9.397, 9.972], [4.158, 5.728, 7.275], [7.145, 7.381, 7.634], [10.249, 9.649, 5.982], [10.202, 6.543, 7.719], [0.35, 5.483, 9.903], [1.731, 3.235, 3.522], [8.318, 10.502, 4.444], [0.509, 4.669, 1.627], [10.297, 3.85, 7.851], [5.509, 2.294, 5.845], [0.532, 9.783, 1.705], [6.93, 3.528, 4.186], [7.725, 10.14, 1.23], [7.501, 8.377, 10.008], [7.73, 5.47, 5.847], [10.528, 1.451, 6.65], [2.677, 3.316, 1.171], [8.548, 5.389, 3.36], [7.614, 7.506, 1.844], [0.175, 7.254, 1.236], [1.486, 7.906, 3.382], [4.917, 10.305, 3.056], [8.285, 8.052, 5.477], [9.057, 5.633, 0.72], [1.7, 5.15, 7.656], [7.633, 1.041, 9.818], [4.667, 2.426, 3.467], [9.778, 0.843, 0.568], [5.157, 3.428, 0.354], [3.366, 10.274, 1.082], [3.894, 8.657, 7.245], [4.042, 0.553, 7.124], [3.27, 4.277, 9.521], [9.264, 3.461, 5.372], [4.667, 4.715, 4.946], [6.747, 5.005, 1.448], [8.222, 2.356, 7.602], [3.494, 3.136, 7.24], [3.86, 7.93, 2.451], [3.602, 1.649, 10.193], [1.372, 0.523, 10.58], [2.725, 5.608, 2.602], [1.615, 10.342, 7.279], [5.673, 5.779, 9.95]], "Si": [[6.274, 4.53, 10.738], [4.453, 9.319, 1.9], [9.607, 2.786, 6.848], [8.183, 4.467, 4.669], [7.991, 5.902, 1.898], [2.835, 7.041, 3.332], [9.177, 9.222, 4.77], [7.267, 2.359, 8.918], [0.276, 8.352, 2.427], [3.187, 10.018, 7.614], [7.233, 6.989, 6.09], [10.652, 5.762, 0.642], [4.422, 6.133, 5.686], [2.93, 0.214, 10.454], [3.658, 3.2, 10.671], [4.678, 2.02, 7.205], [1.903, 4.235, 2.307], [5.347, 3.33, 4.586], [0.072, 10.45, 0.27], [8.169, 0.846, 0.577], [0.195, 5.272, 8.276], [0.58, 0.125, 6.127], [3.154, 4.562, 7.932], [7.195, 8.667, 0.764]]}}, "run_times": ["a learned potential's quench at 7 K/ps in LAMMPS, 4 melts to a run, 4 runs (399 to 402 atoms): 6,590 to 6,943 s each on 4 vCPUs (AMD EPYC).", "a learned potential's quench of 6 small cells in LAMMPS (82 atoms): 232 s on 4 vCPUs (AMD EPYC).", "r²SCAN relaxation, 6 runs (80 to 82 atoms): 36 to 86 s each on 16 vCPUs (Intel Xeon).", "r²SCAN single point, 6 runs (80 to 82 atoms): 8 to 12 s each on 16 vCPUs (Intel Xeon).", "HSE06 single point, 6 runs (80 to 82 atoms): 23 to 28 s each on 16 vCPUs (Intel Xeon)."]}